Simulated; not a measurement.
{"material": "Fm-3m TaN(100) on R3c LiTaO₃(11-20)", "family": "metals on semiconductors and insulators", "design": {"substrate": "LiTaO3", "film": "TaN Fm-3m", "fit": 1}, "method": "One abrupt interface between two stoichiometric slabs in vacuum, at 0 K, with the film strained to the substrate. Indices are on the axes of each space group's standard setting. Each crystal was relaxed beforehand in r²SCAN+rVV10 in VASP. The learned potential PET-MAD ranked its faces and endings, and with D3 chose the arrangement, and but for magnetic metals and some other magnets set the film's thinning and inner displacements and each slab's far face, which DFT holds as they are. r²SCAN+rVV10 in our DFT code (PAW, 480 eV, dipole correction) relaxed up to 6 Å on each side of the interface, and the same atoms of each slab alone, for up to three pairs of endings. The values are those of the pair with the highest work of separation less the cost of its two cuts, which is the potential's less what the bare slabs gain in DFT. Band edges are those of the unstrained bulk crystals in HSE06, plus any spin–orbit shift from r²SCAN in VASP, lined up by the atoms' potentials in each slab's middle, and followed to the interface along any field there.", "check_against_measurements": {"summary": "The barriers were compared with published measurements on 249 pairs, whatever face was measured and with a pair's two barriers related by its measured gap, and were 0.45 eV off for electrons and 0.53 for holes (root mean square), with the largest misses on wide gaps. Their differences between two substrates under one metal beat predicting none, though for electrons only narrowly without the gaps of over 5 eV, but those between two metals on one substrate didn't: they were 0.44 eV off against 0.38, though 70% of those measured at 0.2 eV or more had the right sign. The works were compared with those of 62 pairs, mostly from liquid drops on ceramics or glass and then raised by 28% (the median by which the solid metals' calculated surface energies exceed their liquids' measured surface tensions), and were 0.76 J/m² too high on average, most of all on nitrides, SiC and diamond, and their differences were worse than predicting none (1.04 against 0.54 J/m²). The dipole is unchecked. Where two metals' barriers were calculated to differ by 0.65 eV or more, the measured difference was typically a third of that, so a ranking of metals is the calculation's, and may not hold in real contacts. The 25 electron barriers that were calculated at 0.6 eV or less, with 1.5 eV or more for holes, were 0.5 eV too low on average. About a fifth of the library was added after this comparison: most of its magnets, ordered alloys and semimetals, every crystal of over 24 atoms, and those with Pr, Nd or a noble gas. Eleven electron barriers with those metals, seven of them Cr's, were then 0.77 eV off, or 0.43 without Cr on BN, which was 2.2 eV too low. Three more were stopped unfinished.", "properties": {"electron barrier": {"bar": "missed, with an error in a change of substrate of 0.63 eV, against a bar of 0.40 and 1.31 for predicting no change", "least_change_taken_as_resolved": "0.65 eV"}, "hole barrier": {"bar": "missed, with an error in a change of substrate of 0.80 eV, against a bar of 0.40 and 1.71 for predicting no change", "least_change_taken_as_resolved": "0.8 eV"}}, "failed": {"a barrier's change between two metals on one substrate": "an error of 0.44 eV, against a bar of 0.40 and 0.38 for predicting no change", "work of separation": "an error in a change of 1.04 J/m², against a bar of 0.45 and 0.54 for predicting no change"}}, "known_limit": "Against measurements of liquid metals on crystals with a gap, this method's works of separation did worse than predicting no change. They are those of ideal, clean faces, and can be many times the measured ones, above all on diamond, SiC and nitrides. Our DFT code often warns that a k-mesh, which is shifted off Γ, lacks the crystal's symmetry. For 107 bulk crystals with that warning, the HSE06 gaps were within 0.1 eV of VASP's. Its effect on the slabs is untested.", "warnings": ["Nothing tests how far the two crystals would react in time, or whether this interface could be grown. Other faces, endings or oxygen contents can give very different values."], "caution": "Some of these results are doubtful; see the notes after them.", "substrate": {"formula": "LiTaO3", "space_group": "R3c", "lattice_lengths_A": [5.113, 5.113, 13.757], "face": "(11-20)", "cells_in_the_ending": 1, "outer_planes_before_relaxing": "O₂, O at 0.3 Å, Li₂Ta₂ at 1.0 Å, O₂ at 1.8 Å", "on_the_relaxed_bare_face": "each element's outermost atom lies at a depth of 0.0 Å for O, 0.7 Å for Li and 0.9 Å for Ta", "hse06_gap_eV": 5.24, "r2scan_rvv10_gap_without_spin_orbit_coupling_eV": 4.32, "spin_orbit_coupling_included": true, "bare_ionisation_energy_eV": 8.36, "bare_electron_affinity_eV": 3.11}, "film": {"formula": "TaN", "space_group": "Fm-3m", "lattice_lengths_A": [4.389, 4.389, 4.389], "face": "(100)", "cells_in_the_ending": 1, "outer_planes_before_relaxing": "TaN, TaN at 2.2 Å", "on_the_relaxed_bare_face": "each element's outermost atom lies at a depth of 0.0 Å for N and 0.5 Å for Ta", "note": "The lattice lengths are the unstrained crystal's, and the bare levels the strained film's.", "bare_work_function_eV": 3.36}, "fit": "9 cells of TaN(100) on 2 of LiTaO₃(11-20), with [011] along [1-100], in 81.2 Å² and 268 atoms; the film is strained by −1.5% and −4.9% in the plane and +1.8% along its normal", "values": {"electron_barrier_eV": 0.66, "hole_barrier_eV": 4.58, "work_of_separation_J_per_m2": 2.05, "shortest_distance_across_A": 2.0, "interface_dipole_eV": -0.42}, "standard_errors": {}, "definitions": {"electron_barrier_eV": "The substrate's conduction edge less the Fermi level.", "hole_barrier_eV": "The Fermi level less the substrate's valence edge.", "work_of_separation_J_per_m2": "The energy to part the interface into two relaxed slabs, with the film still strained.", "shortest_distance_across_A": "The shortest distance between an atom of the substrate and one of the film.", "interface_dipole_eV": "How far joining raises the film's levels against the substrate's, from where a common vacuum level puts them."}, "search": ["the learned potential PET-MAD, with D3's dispersion, relaxed 32 placings of 2 pairs of endings, and has a work of separation of 2.00 J/m² for this one", "LiTaO₃ ends, before relaxing and in one cell of its face, in O₂, O at 0.3 Å, Li₂Ta₂ at 1.0 Å, O₂ at 1.8 Å", "TaN ends, before relaxing and in one cell of its face, in TaN, TaN at 2.2 Å"], "other_endings": ["in the same DFT with LiTaO₃ ending in O, O at 0.7 Å, O at 1.0 Å, Li₂Ta₂ at 1.6 Å (the cut goes through a plane of O₃, and leaves it partly filled, with O), which ranks 0.26 J/m² behind: electron barrier 0.70 eV, hole barrier 4.54 eV, dipole −0.85 eV and work of separation 1.76 J/m², with a bare ionisation energy of 8.75 eV for LiTaO₃ and Ta–O nearest across (its joined cell's furthest atom, of O, moved 1.76 Å; less sure, for a rearranged joined cell and a rearranged bare slab)"], "bonding": "shortest distance across 2.00 Å (Ta–O, the film's atom first); contacts within 1.17 times their covalent radii and 0.7 Å of both atoms' shortest: Ta–O 8.6 per nm² at 2.00–2.43 Å, N–Ta 3.7 per nm² at 2.02–2.15 Å, N–Li 1.2 per nm² at 2.26 Å, Ta–Li 1.2 per nm² at 2.97 Å", "structure": {"cell_A": [[-4.793, 7.446, 0.0], [-6.114, -7.446, 0.0], [0.0, 0.0, 48.0]], "symbols": "O O O Li Li Ta Ta O O O O O O Li Li Ta Ta O O O O O O Li Li Ta Ta O O O O O O Li Li Ta Ta O O O O O O Li Li Ta Ta O O O O O O Li Li Ta Ta O O O O O O Li Li Ta Ta O O O O O O Li Li Ta Ta O O O O O O Li Li Ta Ta O O O O O O Li Li Ta Ta O O O O O O Li Li Ta Ta O O O O O O Li Li Ta Ta O O O O O O Li Li Ta Ta O O O O O O Li Li Ta Ta O O O O O O Li Li Ta Ta O O O O O O Li Li Ta Ta O O O Ta N Ta N Ta N Ta N Ta N Ta N Ta N Ta N Ta N Ta N Ta N Ta N Ta N Ta N Ta N Ta N Ta N Ta N Ta N Ta N Ta N Ta N Ta N Ta N Ta N Ta N Ta N Ta N Ta N Ta N Ta N Ta N Ta N Ta N Ta N Ta N Ta N Ta N Ta N Ta N Ta N Ta N Ta N Ta N Ta N Ta N Ta N Ta N Ta N Ta N Ta N Ta N Ta N Ta N", "substrate_atoms": 160, "positions_from_the_learned_potential_A": [[-3.99, 1.0, 7.4], [-7.88, -2.13, 7.51], [-5.99, -4.05, 7.63], [-2.83, 3.69, 8.11], [-2.82, -0.28, 8.09], [-6.32, -2.28, 8.42], [-6.07, -5.87, 8.32], [-6.13, -0.31, 8.46], [-1.95, 2.04, 9.17], [-3.79, 4.83, 9.34], [-7.1, -2.74, 10.05], [-4.7, 1.89, 10.0], [-8.66, -0.3, 10.21], [-5.28, 0.11, 11.03], [-5.02, 3.65, 10.96], [-2.8, 1.63, 10.79], [-8.8, -2.09, 10.87], [-2.95, 3.41, 11.51], [-4.39, 5.75, 11.81], [-1.36, 1.02, 11.85], [-4.13, 1.06, 12.43], [-7.79, -1.76, 12.53], [-6.33, -4.02, 12.79], [-8.48, -3.7, 13.45], [-2.69, 0.02, 13.45], [-5.98, -2.09, 13.45], [-6.31, -5.82, 13.45], [-6.0, -0.29, 14.1], [-2.01, 1.98, 14.36], [-3.79, 4.75, 14.44], [-7.18, -2.69, 15.01], [-4.74, 1.98, 15.09], [-8.73, -0.29, 15.35], [-5.42, 0.02, 16.0], [-5.09, 3.74, 16.0], [-2.92, 1.63, 16.0], [-8.71, -2.09, 16.0], [-2.94, 3.43, 16.66], [-4.41, 5.71, 16.91], [-1.4, 1.03, 17.0], [-4.12, 1.03, 17.56], [-7.79, -1.74, 17.65], [-6.33, -4.02, 17.91], [-8.48, -3.7, 18.56], [-2.69, 0.02, 18.56], [-5.98, -2.09, 18.56], [-6.31, -5.82, 18.56], [-6.0, -0.29, 19.21], [-2.01, 1.98, 19.47], [-3.79, 4.75, 19.55], [-7.18, -2.69, 20.12], [-4.74, 1.98, 20.21], [-8.73, -0.29, 20.46], [-5.42, 0.02, 21.12], [-5.09, 3.74, 21.12], [-2.92, 1.63, 21.12], [-8.71, -2.09, 21.12], [-2.94, 3.43, 21.77], [-4.41, 5.7, 22.13], [-1.41, 1.0, 22.13], [-4.08, 1.02, 22.74], [-7.76, -1.77, 22.75], [-6.3, -4.03, 23.04], [-8.52, -3.65, 23.69], [-2.55, 0.03, 23.51], [-5.94, -2.1, 23.72], [-6.32, -5.83, 23.61], [-6.03, -0.29, 24.36], [-2.09, 1.91, 24.65], [-3.9, 4.73, 24.79], [-7.25, -2.73, 25.15], [-4.68, 1.76, 25.48], [-8.73, -0.23, 25.28], [-5.57, -0.01, 26.36], [-5.18, 4.36, 26.47], [-2.81, 1.71, 26.37], [-8.7, -1.93, 26.14], [-2.78, 3.56, 26.93], [-4.29, 6.02, 27.0], [-1.1, 1.27, 27.05], [-9.45, 1.0, 7.4], [-2.43, -2.13, 7.51], [-5.33, 3.39, 7.63], [-3.49, -3.76, 8.11], [-8.28, -0.28, 8.09], [-5.66, 5.17, 8.42], [-5.41, 1.57, 8.32], [-0.67, -0.31, 8.46], [-7.4, 2.04, 9.17], [-4.45, -2.61, 9.34], [-6.44, 4.71, 10.05], [-5.36, -5.56, 10.0], [-3.21, -0.3, 10.21], [-10.73, 0.11, 11.03], [-5.68, -3.8, 10.96], [-8.25, 1.63, 10.79], [-3.35, -2.09, 10.87], [-3.61, -4.04, 11.51], [-5.05, -1.69, 11.81], [-6.81, 1.02, 11.85], [-9.58, 1.06, 12.43], [-2.33, -1.76, 12.53], [-5.67, 3.43, 12.79], [-7.82, 3.74, 13.45], [-8.15, 0.02, 13.45], [-5.32, 5.35, 13.45], [-5.65, 1.63, 13.45], [-0.55, -0.29, 14.1], [-7.46, 1.98, 14.36], [-4.45, -2.69, 14.44], [-6.52, 4.75, 15.01], [-5.4, -5.46, 15.09], [-3.27, -0.29, 15.35], [-10.87, 0.02, 16.0], [-5.75, -3.7, 16.0], [-8.38, 1.63, 16.0], [-3.25, -2.09, 16.0], [-3.6, -4.02, 16.66], [-5.07, -1.74, 16.91], [-6.85, 1.03, 17.0], [-9.58, 1.03, 17.56], [-2.34, -1.74, 17.65], [-5.67, 3.43, 17.91], [-7.82, 3.74, 18.56], [-8.15, 0.02, 18.56], [-5.32, 5.35, 18.56], [-5.65, 1.63, 18.56], [-0.55, -0.29, 19.21], [-7.46, 1.98, 19.47], [-4.45, -2.69, 19.55], [-6.52, 4.75, 20.12], [-5.4, -5.46, 20.21], [-3.27, -0.29, 20.46], [-10.87, 0.02, 21.12], [-5.75, -3.7, 21.12], [-8.38, 1.63, 21.12], [-3.25, -2.09, 21.12], [-3.6, -4.02, 21.77], [-5.05, -1.73, 22.08], [-6.85, 1.06, 22.19], [-9.58, 1.02, 22.7], [-2.36, -1.79, 22.8], [-5.6, 3.41, 23.14], [-3.06, -3.55, 23.65], [-8.08, -0.05, 23.45], [-5.38, 5.33, 23.72], [-5.56, 1.59, 23.74], [-0.65, -0.28, 24.3], [-7.41, 2.21, 24.55], [-4.41, -2.63, 24.75], [-6.7, 4.97, 25.43], [-5.48, -5.52, 25.31], [-3.33, -0.26, 26.87], [-0.17, 0.02, 26.09], [-6.04, -3.81, 26.36], [-8.41, 1.62, 25.93], [-3.5, -2.24, 26.58], [-3.99, -4.22, 27.01], [-5.46, -1.91, 26.96], [-7.17, 0.85, 27.07], [-3.83, -2.39, 40.22], [-3.35, -0.32, 40.6], [-3.34, -0.31, 38.27], [-3.83, -2.38, 37.99], [-3.84, -2.38, 35.7], [-3.35, -0.31, 36.02], [-3.36, -0.31, 33.73], [-3.84, -2.39, 33.37], [-3.83, -2.39, 31.13], [-3.37, -0.32, 31.48], [-3.33, -0.3, 29.15], [-3.83, -2.36, 28.87], [-6.41, -4.04, 40.22], [-5.92, -1.97, 40.6], [-5.91, -1.96, 38.27], [-6.4, -4.03, 37.99], [-6.41, -4.03, 35.7], [-5.92, -1.96, 36.02], [-5.92, -1.98, 33.73], [-6.42, -4.03, 33.36], [-6.42, -4.03, 31.07], [-5.92, -1.99, 31.44], [-5.97, -1.96, 28.9], [-6.42, -4.05, 28.79], [-2.86, 1.75, 40.22], [-8.49, -3.63, 40.6], [-8.48, -3.62, 38.27], [-2.86, 1.76, 37.99], [-2.87, 1.76, 35.7], [-8.49, -3.62, 36.02], [-8.49, -3.62, 33.73], [-2.85, 1.75, 33.37], [-2.85, 1.74, 31.14], [-8.48, -3.63, 31.44], [-8.52, -3.56, 29.05], [-2.96, 1.79, 28.84], [-7.03, 2.58, 40.22], [-6.54, 4.65, 40.6], [-6.54, 4.65, 38.27], [-7.02, 2.59, 37.99], [-7.03, 2.58, 35.7], [-6.55, 4.65, 36.02], [-6.54, 4.66, 33.74], [-7.05, 2.58, 33.45], [-7.06, 2.62, 31.25], [-6.52, 4.66, 31.53], [-6.57, 4.67, 29.22], [-7.05, 2.56, 29.08], [-9.6, 0.92, 40.22], [-4.32, -4.45, 40.6], [-4.31, -4.45, 38.27], [-9.59, 0.93, 37.99], [-9.6, 0.93, 35.7], [-4.33, -4.45, 36.02], [-4.35, -4.46, 33.73], [-9.6, 0.92, 33.36], [-9.59, 0.91, 31.06], [-4.36, -4.46, 31.46], [-4.31, -4.46, 29.11], [-9.62, 0.92, 28.75], [-1.26, -0.73, 40.22], [-6.89, -6.11, 40.6], [-6.88, -6.1, 38.27], [-1.26, -0.72, 37.99], [-1.27, -0.72, 35.7], [-6.9, -6.1, 36.02], [-6.87, -6.09, 33.72], [-1.26, -0.71, 33.43], [-1.28, -0.71, 31.2], [-6.87, -6.1, 31.46], [-6.93, -6.11, 29.06], [-1.23, -0.74, 29.0], [-5.43, 0.1, 40.22], [-4.95, 2.16, 40.6], [-4.94, 2.17, 38.27], [-5.43, 0.1, 37.99], [-5.44, 0.1, 35.7], [-4.95, 2.17, 36.02], [-4.94, 2.16, 33.74], [-5.45, 0.09, 33.4], [-5.45, 0.06, 31.16], [-4.96, 2.16, 31.5], [-5.02, 2.16, 29.3], [-5.4, 0.12, 28.94], [-8.0, -1.56, 40.22], [-7.52, 0.51, 40.6], [-7.51, 0.52, 38.27], [-8.0, -1.55, 37.99], [-8.01, -1.55, 35.7], [-7.52, 0.52, 36.02], [-7.53, 0.5, 33.73], [-8.01, -1.56, 33.38], [-8.01, -1.55, 31.16], [-7.51, 0.53, 31.44], [-7.52, 0.42, 29.05], [-8.0, -1.59, 28.03], [-4.46, 4.23, 40.22], [-10.09, -1.14, 40.6], [-10.08, -1.14, 38.27], [-4.45, 4.24, 37.99], [-4.46, 4.24, 35.7], [-10.09, -1.14, 36.02], [-10.08, -1.13, 33.73], [-4.45, 4.24, 33.41], [-4.43, 4.24, 31.18], [-10.11, -1.13, 31.45], [-10.04, -1.19, 28.98], [-4.55, 4.18, 28.94]], "relaxed_positions_A": [[-3.99, 1.0, 7.4], [-7.88, -2.13, 7.51], [-5.99, -4.05, 7.63], [-2.83, 3.69, 8.11], [-2.82, -0.28, 8.09], [-6.32, -2.28, 8.42], [-6.07, -5.87, 8.32], [-6.13, -0.31, 8.46], [-1.95, 2.04, 9.17], [-3.79, 4.83, 9.34], [-7.1, -2.74, 10.05], [-4.7, 1.89, 10.0], [-8.66, -0.3, 10.21], [-5.28, 0.11, 11.03], [-5.02, 3.65, 10.96], [-2.8, 1.63, 10.79], [-8.8, -2.09, 10.87], [-2.95, 3.41, 11.51], [-4.39, 5.75, 11.81], [-1.36, 1.02, 11.85], [-4.13, 1.06, 12.43], [-7.79, -1.76, 12.53], [-6.33, -4.02, 12.79], [-8.48, -3.7, 13.45], [-2.69, 0.02, 13.45], [-5.98, -2.09, 13.45], [-6.31, -5.82, 13.45], [-6.0, -0.29, 14.1], [-2.01, 1.98, 14.36], [-3.79, 4.75, 14.44], [-7.18, -2.69, 15.01], [-4.74, 1.98, 15.09], [-8.73, -0.29, 15.35], [-5.42, 0.02, 16.0], [-5.09, 3.74, 16.0], [-2.92, 1.63, 16.0], [-8.71, -2.09, 16.0], [-2.94, 3.43, 16.66], [-4.41, 5.71, 16.91], [-1.4, 1.03, 17.0], [-4.12, 1.03, 17.56], [-7.79, -1.74, 17.65], [-6.33, -4.02, 17.91], [-8.48, -3.7, 18.56], [-2.69, 0.02, 18.56], [-5.98, -2.09, 18.56], [-6.31, -5.82, 18.56], [-6.0, -0.29, 19.21], [-2.01, 1.98, 19.47], [-3.79, 4.75, 19.55], [-7.18, -2.69, 20.12], [-4.74, 1.98, 20.21], [-8.73, -0.29, 20.46], [-5.42, 0.02, 21.12], [-5.09, 3.74, 21.12], [-2.92, 1.63, 21.12], [-8.71, -2.09, 21.12], [-2.94, 3.43, 21.77], [-4.39, 5.68, 22.1], [-1.4, 1.01, 22.09], [-4.07, 1.01, 22.7], [-7.74, -1.75, 22.72], [-6.29, -4.01, 23.0], [-8.53, -3.66, 23.75], [-2.55, 0.02, 23.52], [-5.94, -2.11, 23.72], [-6.33, -5.8, 23.62], [-6.01, -0.28, 24.33], [-2.02, 1.95, 24.61], [-3.86, 4.76, 24.78], [-7.24, -2.69, 25.12], [-4.62, 1.75, 25.43], [-8.7, -0.22, 25.32], [-5.57, -0.01, 26.37], [-5.24, 4.44, 26.51], [-2.77, 1.64, 26.39], [-8.66, -1.94, 26.21], [-2.72, 3.57, 26.87], [-4.27, 6.05, 27.01], [-1.03, 1.22, 27.0], [-9.45, 1.0, 7.4], [-2.43, -2.13, 7.51], [-5.33, 3.39, 7.63], [-3.49, -3.76, 8.11], [-8.28, -0.28, 8.09], [-5.66, 5.17, 8.42], [-5.41, 1.57, 8.32], [-0.67, -0.31, 8.46], [-7.4, 2.04, 9.17], [-4.45, -2.61, 9.34], [-6.44, 4.71, 10.05], [-5.36, -5.56, 10.0], [-3.21, -0.3, 10.21], [-10.73, 0.11, 11.03], [-5.68, -3.8, 10.96], [-8.25, 1.63, 10.79], [-3.35, -2.09, 10.87], [-3.61, -4.04, 11.51], [-5.05, -1.69, 11.81], [-6.81, 1.02, 11.85], [-9.58, 1.06, 12.43], [-2.33, -1.76, 12.53], [-5.67, 3.43, 12.79], [-7.82, 3.74, 13.45], [-8.15, 0.02, 13.45], [-5.32, 5.35, 13.45], [-5.65, 1.63, 13.45], [-0.55, -0.29, 14.1], [-7.46, 1.98, 14.36], [-4.45, -2.69, 14.44], [-6.52, 4.75, 15.01], [-5.4, -5.46, 15.09], [-3.27, -0.29, 15.35], [-10.87, 0.02, 16.0], [-5.75, -3.7, 16.0], [-8.38, 1.63, 16.0], [-3.25, -2.09, 16.0], [-3.6, -4.02, 16.66], [-5.07, -1.74, 16.91], [-6.85, 1.03, 17.0], [-9.58, 1.03, 17.56], [-2.34, -1.74, 17.65], [-5.67, 3.43, 17.91], [-7.82, 3.74, 18.56], [-8.15, 0.02, 18.56], [-5.32, 5.35, 18.56], [-5.65, 1.63, 18.56], [-0.55, -0.29, 19.21], [-7.46, 1.98, 19.47], [-4.45, -2.69, 19.55], [-6.52, 4.75, 20.12], [-5.4, -5.46, 20.21], [-3.27, -0.29, 20.46], [-10.87, 0.02, 21.12], [-5.75, -3.7, 21.12], [-8.38, 1.63, 21.12], [-3.25, -2.09, 21.12], [-3.6, -4.02, 21.77], [-5.05, -1.73, 22.05], [-6.85, 1.07, 22.16], [-9.59, 1.02, 22.66], [-2.35, -1.77, 22.76], [-5.59, 3.41, 23.11], [-3.02, -3.56, 23.68], [-8.11, -0.05, 23.47], [-5.36, 5.32, 23.75], [-5.53, 1.6, 23.74], [-0.62, -0.28, 24.26], [-7.35, 2.19, 24.58], [-4.42, -2.68, 24.74], [-6.66, 4.94, 25.34], [-5.42, -5.53, 25.27], [-3.31, -0.32, 26.73], [-0.05, 0.04, 26.02], [-6.05, -3.86, 26.4], [-8.37, 1.61, 25.97], [-3.49, -2.27, 26.55], [-4.0, -4.25, 27.03], [-5.48, -1.88, 26.94], [-7.17, 0.85, 27.15], [-3.86, -2.37, 40.52], [-3.38, -0.3, 40.9], [-3.37, -0.29, 38.57], [-3.86, -2.36, 38.3], [-3.87, -2.36, 36.01], [-3.38, -0.29, 36.33], [-3.39, -0.33, 34.01], [-3.88, -2.38, 33.5], [-3.86, -2.35, 31.3], [-3.35, -0.27, 31.9], [-3.36, -0.29, 29.16], [-3.75, -2.35, 28.69], [-6.44, -4.02, 40.52], [-5.95, -1.95, 40.9], [-5.94, -1.94, 38.57], [-6.43, -4.01, 38.3], [-6.44, -4.01, 36.01], [-5.95, -1.94, 36.33], [-5.95, -1.98, 33.96], [-6.44, -4.03, 33.48], [-6.46, -4.03, 31.22], [-5.99, -1.99, 31.78], [-5.94, -1.99, 28.88], [-6.43, -4.07, 28.62], [-2.89, 1.77, 40.52], [-8.52, -3.61, 40.9], [-8.51, -3.6, 38.57], [-2.89, 1.78, 38.3], [-2.9, 1.78, 36.01], [-8.52, -3.6, 36.33], [-8.5, -3.6, 33.99], [-2.9, 1.76, 33.65], [-2.86, 1.77, 31.35], [-8.55, -3.63, 31.84], [-8.51, -3.65, 28.99], [-3.07, 1.73, 28.49], [-7.06, 2.6, 40.52], [-6.57, 4.67, 40.9], [-6.57, 4.67, 38.57], [-7.05, 2.61, 38.3], [-7.06, 2.6, 36.01], [-6.58, 4.67, 36.33], [-6.59, 4.67, 34.01], [-7.08, 2.56, 33.67], [-7.09, 2.77, 31.36], [-6.52, 4.73, 31.9], [-6.56, 4.68, 29.16], [-7.05, 2.48, 29.32], [-9.63, 0.94, 40.52], [-4.35, -4.43, 40.9], [-4.34, -4.43, 38.57], [-9.62, 0.95, 38.3], [-9.64, 0.95, 36.01], [-4.36, -4.43, 36.33], [-4.39, -4.41, 33.97], [-9.61, 0.94, 33.62], [-9.7, 0.89, 31.16], [-4.39, -4.49, 31.61], [-4.36, -4.4, 29.23], [-9.58, 0.95, 28.86], [-1.29, -0.71, 40.52], [-6.92, -6.09, 40.9], [-6.92, -6.08, 38.57], [-1.29, -0.7, 38.3], [-1.3, -0.7, 36.01], [-6.93, -6.08, 36.33], [-6.91, -6.07, 33.99], [-1.28, -0.7, 33.7], [-1.36, -0.73, 31.26], [-6.91, -6.11, 31.81], [-6.91, -6.11, 29.04], [-1.26, -0.74, 28.97], [-5.46, 0.12, 40.52], [-4.98, 2.19, 40.9], [-4.97, 2.19, 38.57], [-5.46, 0.13, 38.3], [-5.47, 0.12, 36.01], [-4.98, 2.19, 36.33], [-4.97, 2.17, 34.01], [-5.49, 0.12, 33.61], [-5.39, -0.01, 31.27], [-5.02, 2.14, 31.63], [-4.88, 2.17, 29.4], [-5.45, 0.15, 29.05], [-8.03, -1.54, 40.52], [-7.55, 0.53, 40.9], [-7.54, 0.54, 38.57], [-8.03, -1.53, 38.3], [-8.04, -1.53, 36.01], [-7.55, 0.54, 36.33], [-7.56, 0.5, 34.05], [-8.03, -1.52, 33.59], [-8.04, -1.61, 31.24], [-7.53, 0.54, 31.4], [-7.55, 0.33, 29.14], [-8.01, -1.63, 28.1], [-4.49, 4.25, 40.52], [-10.12, -1.12, 40.9], [-10.11, -1.12, 38.57], [-4.48, 4.26, 38.3], [-4.49, 4.26, 36.01], [-10.12, -1.12, 36.33], [-10.11, -1.14, 33.99], [-4.49, 4.24, 33.64], [-4.47, 4.27, 31.28], [-10.12, -1.11, 31.75], [-10.08, -1.22, 29.01], [-4.56, 4.16, 28.88]], "largest_force_eV_per_A": 0.074}, "notes_on_the_results": {"warnings": ["The joined cell has rearranged, moving an atom of N in TaN by 1.3 Å, and another search could end elsewhere."]}, "run_times": ["structure search with the learned potential PET-MAD and D3 (268 atoms): 771 s on 16 vCPUs (AMD EPYC).", "r²SCAN+rVV10 potentials and edges of a bulk crystal in our DFT code (10 atoms): 17 s on 16 vCPUs (Intel Xeon).", "HSE06 band edges of a bulk crystal in our DFT code (10 atoms): 10 s on 16 vCPUs (AMD EPYC).", "r²SCAN+rVV10 relaxation of a slab in our DFT code, 7 runs (108 to 268 atoms): 116 to 3,904 s each on 16 vCPUs (AMD EPYC, Intel Xeon).", "r²SCAN+rVV10 single point of a slab in our DFT code, 2 runs (268 atoms): 304 to 545 s each on 60 vCPUs (AMD EPYC, Intel Xeon).", "r²SCAN+rVV10 single point of a slab in our DFT code, 3 runs (108 to 160 atoms): 172 to 352 s each on 16 vCPUs (Intel Xeon)."]}